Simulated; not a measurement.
{"series": "Paramagnetic pairs with C on a site of Al in α-Al₂O₃, at the charge -1", "what_changes": "its partner (a small v is a vacancy)", "about": "These values are gathered from the members' own records, and the series may have further members that aren't given here. A pair of members is compared in the methods that have both. The methods disagree on it if two put it in opposite orders, each by more than any stated margin, and it's otherwise too close to tell if one is within that margin. Signs are counted likewise. A percentage is null where the mean size is within the margin. Agreement between methods doesn't show that they're right.", "quantities": [{"quantity": "the principal hyperfine coupling of ²⁷Al, for the shell and along the axis where it's largest in HSE06, in MHz", "methods_and_checks": ["These are calculated by DFT in VASP, in HSE06, a dielectric-dependent PBE0, r²SCAN and PBEsol, all at HSE06's static structure, with no spin–orbit coupling. Even in the hybrids, a small isotropic part can be off by tens of per cent or more for that reason, as each record's tests on radicals show. Each cell has one k-point. For the same spin density a coupling goes as 1/S. Against measured couplings, HSE06's median error in size was 7% for nuclei other than transition-metal guests' own, which passed our check, and 39% for those, which missed it: d³ and d⁵ ions were too small, and the d⁷ and d⁸ ions of Co, Ni and Cu too large."], "members": [{"member": "Ca_Al, S = 1/2", "HSE06": 37.2, "DD-PBE0": 35.7, "r²SCAN": 38.9, "PBEsol": 45.0}, {"member": "Ge_Al, S = 1/2", "note": "never the lowest charge", "HSE06": -12.6, "DD-PBE0": -13.1, "r²SCAN": -13.7, "PBEsol": -8.24}, {"member": "H_i, S = 1/2", "note": "never the lowest charge", "HSE06": 31.1, "DD-PBE0": 29.4, "r²SCAN": 32.8, "PBEsol": 39.9}, {"member": "Mg_Al, S = 1/2", "HSE06": 25.3, "DD-PBE0": 23.4, "r²SCAN": 26.9, "PBEsol": 34.6}, {"member": "N_O, S = 1/2", "note": "never the lowest charge", "HSE06": 74.6, "DD-PBE0": 72.1, "r²SCAN": 76.3, "PBEsol": 86.8}, {"member": "Si_Al, S = 1/2", "HSE06": 22.8, "DD-PBE0": 21.5, "r²SCAN": 24.4, "PBEsol": 29.5}, {"member": "Zn_Al, S = 1/2", "HSE06": 26.6, "DD-PBE0": 25.0, "r²SCAN": 28.1, "PBEsol": 34.5}, {"member": "Zr_Al, S = 1/2", "note": "a small coupling of Zr is rough; never the lowest charge", "HSE06": 65.5, "DD-PBE0": 62.7, "r²SCAN": 67.9, "PBEsol": 78.4}, {"member": "v_Al, S = 1/2", "HSE06": -20.9, "DD-PBE0": -21.5, "r²SCAN": -17.6, "PBEsol": -14.3}], "agreement": {"margin": 1.0, "all methods": {"on_each_member's_sign": {"agree": 9, "disagree": 0}, "on_each_pair's_order": {"agree": 35, "disagree": 0, "too_close_to_tell": 1}}, "DD-PBE0 against HSE06": {"on_each_member's_sign": {"agree": 9, "disagree": 0}, "on_each_pair's_order": {"agree": 36, "disagree": 0}, "mean_difference": -1.6, "mean_absolute_difference_as_percent_of_the_mean_size": 4.5, "mean_absolute_difference_in_changes_between_members_as_percent_of_their_mean_size": 2.5}, "r²SCAN against HSE06": {"on_each_member's_sign": {"agree": 9, "disagree": 0}, "on_each_pair's_order": {"agree": 36, "disagree": 0}, "mean_difference": 1.6, "mean_absolute_difference_as_percent_of_the_mean_size": 5.2, "mean_absolute_difference_in_changes_between_members_as_percent_of_their_mean_size": 3.2}, "PBEsol against HSE06": {"on_each_member's_sign": {"agree": 9, "disagree": 0}, "on_each_pair's_order": {"agree": 35, "disagree": 0, "too_close_to_tell": 1}, "mean_difference": 8.51, "mean_absolute_difference_as_percent_of_the_mean_size": 24.2, "mean_absolute_difference_in_changes_between_members_as_percent_of_their_mean_size": 8.8}}}, {"quantity": "the principal hyperfine coupling of ¹⁷O, for the shell and along the axis where it's largest in HSE06, in MHz", "methods_and_checks": ["These are calculated by DFT in VASP, in HSE06, a dielectric-dependent PBE0, r²SCAN and PBEsol, all at HSE06's static structure, with no spin–orbit coupling. Even in the hybrids, a small isotropic part can be off by tens of per cent or more for that reason, as each record's tests on radicals show. Each cell has one k-point. For the same spin density a coupling goes as 1/S. Against measured couplings, HSE06's median error in size was 7% for nuclei other than transition-metal guests' own, which passed our check, and 39% for those, which missed it: d³ and d⁵ ions were too small, and the d⁷ and d⁸ ions of Co, Ni and Cu too large."], "members": [{"member": "Ca_Al, S = 1/2", "HSE06": -68.6, "DD-PBE0": -68.9, "r²SCAN": -74.2, "PBEsol": -65.7}, {"member": "Ge_Al, S = 1/2", "note": "never the lowest charge", "HSE06": -116.0, "DD-PBE0": -119.0, "r²SCAN": -117.0, "PBEsol": -106.0}, {"member": "H_i, S = 1/2", "note": "never the lowest charge", "HSE06": -62.7, "DD-PBE0": -62.7, "r²SCAN": -66.3, "PBEsol": -64.8}, {"member": "Mg_Al, S = 1/2", "HSE06": -60.6, "DD-PBE0": -60.8, "r²SCAN": -67.6, "PBEsol": -56.9}, {"member": "N_O, S = 1/2", "note": "never the lowest charge", "HSE06": -39.7, "DD-PBE0": -40.1, "r²SCAN": -47.9, "PBEsol": -36.4}, {"member": "Si_Al, S = 1/2", "HSE06": -106.0, "DD-PBE0": -106.0, "r²SCAN": -110.0, "PBEsol": -107.0}, {"member": "Zn_Al, S = 1/2", "HSE06": -45.2, "DD-PBE0": -46.0, "r²SCAN": -52.5, "PBEsol": -40.3}, {"member": "Zr_Al, S = 1/2", "note": "a small coupling of Zr is rough; never the lowest charge", "HSE06": -54.8, "DD-PBE0": -55.1, "r²SCAN": -58.9, "PBEsol": -55.2}, {"member": "v_Al, S = 1/2", "HSE06": -296.0, "DD-PBE0": -313.0, "r²SCAN": -296.0, "PBEsol": -188.0}], "agreement": {"margin": 1.0, "all methods": {"on_each_member's_sign": {"agree": 9, "disagree": 0}, "on_each_pair's_order": {"agree": 33, "disagree": 1, "too_close_to_tell": 2}}, "DD-PBE0 against HSE06": {"on_each_member's_sign": {"agree": 9, "disagree": 0}, "on_each_pair's_order": {"agree": 36, "disagree": 0}, "mean_difference": -2.44, "mean_absolute_difference_as_percent_of_the_mean_size": 2.6, "mean_absolute_difference_in_changes_between_members_as_percent_of_their_mean_size": 5.8}, "r²SCAN against HSE06": {"on_each_member's_sign": {"agree": 9, "disagree": 0}, "on_each_pair's_order": {"agree": 35, "disagree": 1}, "mean_difference": -4.53, "mean_absolute_difference_as_percent_of_the_mean_size": 4.8, "mean_absolute_difference_in_changes_between_members_as_percent_of_their_mean_size": 4.5}, "PBEsol against HSE06": {"on_each_member's_sign": {"agree": 9, "disagree": 0}, "on_each_pair's_order": {"agree": 34, "disagree": 0, "too_close_to_tell": 2}, "mean_difference": 14.4, "mean_absolute_difference_as_percent_of_the_mean_size": 16.0, "mean_absolute_difference_in_changes_between_members_as_percent_of_their_mean_size": 36.0}}}]}